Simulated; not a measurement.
{"series": "Reactions with SiH2Cl2 in the gas: exchange of ligands, by its Si–H, at a precursor's Br", "what_changes": "the precursor, which may be a fragment of one or the product of its earlier exchanges, and may never have been made", "about": "These values are gathered from the members' own records, and the series may have further members that aren't given here. A pair of members is compared in the methods that have both. The methods disagree on it if two put it in opposite orders, each by more than any stated margin, and it's otherwise too close to tell if one is within that margin. Signs are counted likewise. A percentage is null where the mean size is within the margin. Agreement between methods doesn't show that they're right.", "quantities": [{"quantity": "the reaction's enthalpy at 298 K, in kJ/mol", "methods_and_checks": ["Single points in def2-TZVPD in PySCF, on ωB97X-D3(BJ) structures (or in a few cases ωB97X-V's) that the learned potential OrbMol-v2 proposed, with harmonic thermal terms. Each is one reaction of free molecules in the gas, which was listed by rule, and the pair may react faster in another way. Against measurements on small molecules, ωB97M-V missed three of our five marks. Its reaction enthalpies are off by 7 kJ/mol on average (8%) in 27 cases with no transition metal, which passed, and by 20 (24%) in 14 with one, which missed. Its 16 rates of abstraction are off threefold on average, which passed. Its 12 other rates are off twentyfold, and their changes between like cases by 106%, which missed. The worst are its only two of transition metals: Ti(NMe2)4 with NH3 is ten million times too slow, for no known reason, and Fe(CO)4 with H2, which changes spin, 20,000 times too fast. Its 20 activation energies are off by 7 kJ/mol (42%), which missed. In that order CCSD(T), which lacks that Ti case, is off by 6%, 16%, elevenfold, eightfold and 21%. Four more cases have no calculated rate. Nearly all the rates are of silanes and germanes, and none is of Mo, W, Ru, Rh or Ir, nor of an exchange between centres, a silylation, an addition to an oxo or a transfer of O."], "members": [{"member": "BBr3 + SiH2Cl2 → BHBr2 + SiHBrCl2", "ωB97M-V": -26.2, "PW6B95-D3(BJ)": -25.2, "PBE0-D3(BJ)": -24.0, "r²SCAN-D4": -23.9}, {"member": "MoBr4 + SiH2Cl2 → MoHBr3 + SiHBrCl2 (MoBr4 as a triplet) (MoHBr3 as a triplet)", "note": "Its own record has doubts.", "ωB97M-V": 22.0, "PW6B95-D3(BJ)": 37.1, "PBE0-D3(BJ)": 32.3, "r²SCAN-D4": 36.5}, {"member": "MoO2Br2 + SiH2Cl2 → MoH(O)2Br + SiHBrCl2", "ωB97M-V": 37.7, "PW6B95-D3(BJ)": 49.7, "PBE0-D3(BJ)": 48.4, "r²SCAN-D4": 55.6}, {"member": "NbBr5 + SiH2Cl2 → NbHBr4 + SiHBrCl2", "ωB97M-V": -2.1, "PW6B95-D3(BJ)": 15.2, "PBE0-D3(BJ)": 9.4, "r²SCAN-D4": 16.5}, {"member": "ScBr3 + SiH2Cl2 → ScHBr2 + SiHBrCl2", "ωB97M-V": 126.9, "PW6B95-D3(BJ)": 136.5, "PBE0-D3(BJ)": 134.9, "r²SCAN-D4": 141.1}, {"member": "SiBr4 + SiH2Cl2 → SiHBr3 + SiHBrCl2", "ωB97M-V": -7.7, "PW6B95-D3(BJ)": -7.2, "PBE0-D3(BJ)": -7.9, "r²SCAN-D4": -9.1}, {"member": "TaBr5 + SiH2Cl2 → TaHBr4 + SiHBrCl2", "ωB97M-V": 19.6, "PW6B95-D3(BJ)": 31.5, "PBE0-D3(BJ)": 26.1, "r²SCAN-D4": 29.5}, {"member": "TiBr4 + SiH2Cl2 → TiHBr3 + SiHBrCl2", "note": "Its own record has doubts.", "ωB97M-V": 73.6, "PW6B95-D3(BJ)": 90.8, "PBE0-D3(BJ)": 89.4, "r²SCAN-D4": 99.4}, {"member": "WBr5 + SiH2Cl2 → WHBr4 + SiHBrCl2", "note": "Its own record has doubts.", "ωB97M-V": -18.1, "PW6B95-D3(BJ)": -4.5, "PBE0-D3(BJ)": -11.0, "r²SCAN-D4": -8.1}], "agreement": {"margin": 4.0, "all methods": {"on_each_member's_sign": {"agree": 8, "disagree": 0, "too_close_to_tell": 1}, "on_each_pair's_order": {"agree": 34, "disagree": 0, "too_close_to_tell": 2}}, "PW6B95-D3(BJ) against ωB97M-V": {"on_each_member's_sign": {"agree": 8, "disagree": 0, "too_close_to_tell": 1}, "on_each_pair's_order": {"agree": 34, "disagree": 0, "too_close_to_tell": 2}, "mean_difference": 10.9, "mean_absolute_difference_as_percent_of_the_mean_size": 29.4, "mean_absolute_difference_in_changes_between_members_as_percent_of_their_mean_size": 12.8}, "PBE0-D3(BJ) against ωB97M-V": {"on_each_member's_sign": {"agree": 8, "disagree": 0, "too_close_to_tell": 1}, "on_each_pair's_order": {"agree": 34, "disagree": 0, "too_close_to_tell": 2}, "mean_difference": 7.99, "mean_absolute_difference_as_percent_of_the_mean_size": 21.7, "mean_absolute_difference_in_changes_between_members_as_percent_of_their_mean_size": 10.3}, "r²SCAN-D4 against ωB97M-V": {"on_each_member's_sign": {"agree": 8, "disagree": 0, "too_close_to_tell": 1}, "on_each_pair's_order": {"agree": 34, "disagree": 0, "too_close_to_tell": 2}, "mean_difference": 12.4, "mean_absolute_difference_as_percent_of_the_mean_size": 34.3, "mean_absolute_difference_in_changes_between_members_as_percent_of_their_mean_size": 17.8}}}, {"quantity": "the enthalpy of the fastest path's highest saddle over the free reactants at 298 K, in kJ/mol", "methods_and_checks": ["Single points in def2-TZVPD in PySCF, on ωB97X-D3(BJ) structures (or in a few cases ωB97X-V's) that the learned potential OrbMol-v2 proposed, with harmonic thermal terms. Each is one reaction of free molecules in the gas, which was listed by rule, and the pair may react faster in another way. Against measurements on small molecules, ωB97M-V missed three of our five marks. Its reaction enthalpies are off by 7 kJ/mol on average (8%) in 27 cases with no transition metal, which passed, and by 20 (24%) in 14 with one, which missed. Its 16 rates of abstraction are off threefold on average, which passed. Its 12 other rates are off twentyfold, and their changes between like cases by 106%, which missed. The worst are its only two of transition metals: Ti(NMe2)4 with NH3 is ten million times too slow, for no known reason, and Fe(CO)4 with H2, which changes spin, 20,000 times too fast. Its 20 activation energies are off by 7 kJ/mol (42%), which missed. In that order CCSD(T), which lacks that Ti case, is off by 6%, 16%, elevenfold, eightfold and 21%. Four more cases have no calculated rate. Nearly all the rates are of silanes and germanes, and none is of Mo, W, Ru, Rh or Ir, nor of an exchange between centres, a silylation, an addition to an oxo or a transfer of O."], "members": [{"member": "BBr3 + SiH2Cl2 → BHBr2 + SiHBrCl2", "ωB97M-V": 80.5, "PW6B95-D3(BJ)": 72.5, "PBE0-D3(BJ)": 63.5, "r²SCAN-D4": 72.3}, {"member": "MoBr4 + SiH2Cl2 → MoHBr3 + SiHBrCl2 (MoBr4 as a triplet) (MoHBr3 as a triplet)", "note": "Its own record has doubts.", "ωB97M-V": 90.8, "PW6B95-D3(BJ)": 82.6, "PBE0-D3(BJ)": 76.1, "r²SCAN-D4": 87.9}, {"member": "MoO2Br2 + SiH2Cl2 → MoH(O)2Br + SiHBrCl2", "ωB97M-V": 106.9, "PW6B95-D3(BJ)": 98.6, "PBE0-D3(BJ)": 93.1, "r²SCAN-D4": 100.6}, {"member": "NbBr5 + SiH2Cl2 → NbHBr4 + SiHBrCl2", "ωB97M-V": 59.9, "PW6B95-D3(BJ)": 50.5, "PBE0-D3(BJ)": 49.4, "r²SCAN-D4": 61.7}, {"member": "ScBr3 + SiH2Cl2 → ScHBr2 + SiHBrCl2", "ωB97M-V": 44.7, "PW6B95-D3(BJ)": 32.5, "PBE0-D3(BJ)": 32.5, "r²SCAN-D4": 38.1}, {"member": "SiBr4 + SiH2Cl2 → SiHBr3 + SiHBrCl2", "ωB97M-V": 180.2, "PW6B95-D3(BJ)": 163.9, "PBE0-D3(BJ)": 158.3, "r²SCAN-D4": 165.7}, {"member": "TaBr5 + SiH2Cl2 → TaHBr4 + SiHBrCl2", "ωB97M-V": 63.9, "PW6B95-D3(BJ)": 53.7, "PBE0-D3(BJ)": 52.9, "r²SCAN-D4": 63.9}, {"member": "TiBr4 + SiH2Cl2 → TiHBr3 + SiHBrCl2", "note": "Its own record has doubts.", "ωB97M-V": 112.3, "PW6B95-D3(BJ)": 100.0, "PBE0-D3(BJ)": 94.0, "r²SCAN-D4": 104.7}, {"member": "WBr5 + SiH2Cl2 → WHBr4 + SiHBrCl2", "note": "Its own record has doubts.", "ωB97M-V": 50.4, "PW6B95-D3(BJ)": 41.6, "PBE0-D3(BJ)": 39.6, "r²SCAN-D4": 52.4}], "agreement": {"margin": 4.0, "all methods": {"on_each_member's_sign": {"agree": 9, "disagree": 0}, "on_each_pair's_order": {"agree": 34, "disagree": 0, "too_close_to_tell": 2}}, "PW6B95-D3(BJ) against ωB97M-V": {"on_each_member's_sign": {"agree": 9, "disagree": 0}, "on_each_pair's_order": {"agree": 34, "disagree": 0, "too_close_to_tell": 2}, "mean_difference": -10.4, "mean_absolute_difference_as_percent_of_the_mean_size": 11.9, "mean_absolute_difference_in_changes_between_members_as_percent_of_their_mean_size": 6.4}, "PBE0-D3(BJ) against ωB97M-V": {"on_each_member's_sign": {"agree": 9, "disagree": 0}, "on_each_pair's_order": {"agree": 34, "disagree": 0, "too_close_to_tell": 2}, "mean_difference": -14.5, "mean_absolute_difference_as_percent_of_the_mean_size": 16.5, "mean_absolute_difference_in_changes_between_members_as_percent_of_their_mean_size": 9.7}, "r²SCAN-D4 against ωB97M-V": {"on_each_member's_sign": {"agree": 9, "disagree": 0}, "on_each_pair's_order": {"agree": 35, "disagree": 0, "too_close_to_tell": 1}, "mean_difference": -4.7, "mean_absolute_difference_as_percent_of_the_mean_size": 6.3, "mean_absolute_difference_in_changes_between_members_as_percent_of_their_mean_size": 13.5}}}]}